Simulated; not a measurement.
{"formula": "TlGd2CuS4", "space_group": "Cmcm", "property": "band gap", "method": {"name": "HSE06, without phonons or spin–orbit coupling, but for the values that name the coupling", "program": "dft", "known_error": "In our tests on 80 compounds of Cu or Ag, HSE06 missed the measured gap by 0.35 eV on average, and was usually too narrow."}, "notes": ["That is with the moments along c, and is only an estimate, since a magnet's band edges may be other states in the two methods.", "Coordinates of k are in the reciprocal axes of the conventional cell.", "The remaining notes are on the crystal's structure and ground state.", "r²SCAN can choose the wrong magnetic order, or give one to a crystal that really has none."], "structure": {"cell": {"a": 3.987, "b": 13.68, "c": 13.801}, "sites": [["Tl", "4c", 0, 0.1059, 0.25], ["Gd", "8f", 0, 0.3658, 0.0619], ["Cu", "4c", 0, 0.834, 0.25], ["S", "4a", 0, 0, 0], ["S", "4c", 0, 0.4266, 0.25], ["S", "8f", 0, 0.2619, 0.6114]], "relaxed_in": "r²SCAN", "starting_structure": "a guess, made by putting other elements into another crystal's structure, and relaxing or resizing it with learned potentials"}, "values": {"band_gap_eV": 1.73, "gap_type": "indirect", "valence_top_at": "Γ", "conduction_bottom_at": "zone-boundary point k = (0, 1, 0)", "least_direct_gap_eV": 2.13, "least_direct_gap_at": "Γ", "band_gap_with_spin_orbit_eV": 1.72}, "ground_state": {"method": "r²SCAN", "program": "dft", "energy_above_hull_meV_per_atom": 0, "band_gap_eV": 1.1, "band_gap_with_spin_orbit_eV": 1.09, "magnetic_order": "antiferromagnetic"}, "notes_on_the_results": {"notes": ["The gap with spin–orbit coupling is HSE06's, less the 0.01 eV that the coupling takes from the gap in r²SCAN on this structure."]}, "run_times": {"this_property": ["HSE06 single point with band energies (16 atoms, 24 k-points, bands at 2 k-points, spin-polarised): 1.9 min on 16 vCPUs (Intel Xeon)."]}}